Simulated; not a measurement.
{"series": "Adsorption of single atoms on bare GaN(10-10)", "what_changes": "the element", "about": "These values are gathered from the members' own records, and the series may have further members that aren't given here. A pair of members is compared in the methods that have both. The methods disagree on it if two put it in opposite orders, each by more than any stated margin, and it's otherwise too close to tell if one is within that margin. Signs are counted likewise. A percentage is null where the mean size is within the margin. Agreement between methods doesn't show that they're right.", "quantities": [{"quantity": "adsorption energy, in eV", "methods_and_checks": ["Plane-wave PAW DFT, with one adsorbate in a periodic slab's cell. A learned potential proposed the poses, r²SCAN+rVV10 relaxed the best, and the other functionals took its lowest structure, which they relaxed again on metals and left as it was elsewhere, so another form may be lower in them. Each value is for the lowest structure found in which the adsorbate stays whole, counted from the clean slab and the free adsorbate, and is negative for binding. A member that reacted in every start, or in effect in its lowest structure, is missing. Reactions weren't searched for and no barrier was calculated, so a member with no remark on a lower product may be only metastable too. Members can also differ in their cell, as each one's coverage shows, and unlike surfaces in their slab's thickness and in how fully they're ended."], "members": [{"member": "H", "note": "1.0 per nm²; H bonded to the surface's N at 1.02 Å; its class is unchecked against measurements", "r²SCAN+rVV10": -3.08, "rev-vdW-DF2": -3.15, "RPBE-D3": -2.98, "HSE06-D3": -2.98, "ωB97M-V": -2.97}, {"member": "N", "note": "1.0 per nm²; N bonded to the surface's N at 1.28 Å, with 2 Ga–N bonds of the slab opened; the search also met a lower product of a reaction, at -3.33 eV in r²SCAN+rVV10; its class is unchecked against measurements", "r²SCAN+rVV10": -2.36, "rev-vdW-DF2": -2.89, "RPBE-D3": -2.73, "HSE06-D3": -2.25, "ωB97M-V": -1.92}, {"member": "O", "note": "1.0 per nm²; O bonded to the surface's Ga at 1.83 Å; its class is unchecked against measurements", "r²SCAN+rVV10": -3.28, "rev-vdW-DF2": -3.54, "RPBE-D3": -3.18, "HSE06-D3": -3.14, "ωB97M-V": -3.19}, {"member": "F", "note": "1.0 per nm²; F bonded to the surface's Ga at 1.76 Å; its class is unchecked against measurements", "r²SCAN+rVV10": -3.96, "rev-vdW-DF2": -3.88, "RPBE-D3": -3.65, "HSE06-D3": -3.74, "ωB97M-V": -3.75}, {"member": "Cl", "note": "1.0 per nm²; Cl bonded to the surface's Ga at 2.16 Å; its class is unchecked against measurements", "r²SCAN+rVV10": -2.95, "rev-vdW-DF2": -2.66, "RPBE-D3": -2.62, "HSE06-D3": -2.87, "ωB97M-V": -2.69}], "agreement": {"margin": 0.05, "all methods": {"on_each_member's_sign": {"agree": 5, "disagree": 0}, "on_each_pair's_order": {"agree": 9, "disagree": 1}}, "rev-vdW-DF2 against r²SCAN+rVV10": {"on_each_member's_sign": {"agree": 5, "disagree": 0}, "on_each_pair's_order": {"agree": 9, "disagree": 1}, "mean_difference": -0.098, "mean_absolute_difference_as_percent_of_the_mean_size": 7.9, "mean_absolute_difference_in_changes_between_members_as_percent_of_their_mean_size": 56.1}, "RPBE-D3 against r²SCAN+rVV10": {"on_each_member's_sign": {"agree": 5, "disagree": 0}, "on_each_pair's_order": {"agree": 9, "disagree": 1}, "mean_difference": 0.094, "mean_absolute_difference_as_percent_of_the_mean_size": 7.7, "mean_absolute_difference_in_changes_between_members_as_percent_of_their_mean_size": 45.6}, "HSE06-D3 against r²SCAN+rVV10": {"on_each_member's_sign": {"agree": 5, "disagree": 0}, "on_each_pair's_order": {"agree": 10, "disagree": 0}, "mean_difference": 0.13, "mean_absolute_difference_as_percent_of_the_mean_size": 4.2, "mean_absolute_difference_in_changes_between_members_as_percent_of_their_mean_size": 9.1}, "ωB97M-V against r²SCAN+rVV10": {"on_each_member's_sign": {"agree": 5, "disagree": 0}, "on_each_pair's_order": {"agree": 10, "disagree": 0}, "mean_difference": 0.222, "mean_absolute_difference_as_percent_of_the_mean_size": 7.1, "mean_absolute_difference_in_changes_between_members_as_percent_of_their_mean_size": 24.1}}}]}